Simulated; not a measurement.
{"formula": "Y2AgO4", "space_group": "I4/mmm", "property": "plasma frequency and Fermi velocity", "method": {"name": "r²SCAN", "program": "Our DFT code and BoltzTraP2 26.3.1", "known_error": "In our tests on 28 metals, its plasma frequencies missed the measured ones by 13% in the median and were mostly too high, most of all in the magnets Fe and FeSn, at 1.7 and 2.6 times the measured."}, "notes": ["BoltzTraP2 interpolated the bands from 525 irreducible k-points. The sums over the Fermi surface are at 300 K, without spin–orbit coupling. The plasma frequency is Drude's, unscreened. All electrons are taken to have one mean free path λ, which isn't calculated. Correlations that make electrons heavier are left out."], "caution": "Some of these results are doubtful; see the notes after them.", "structure": {"cell": {"a": 4.021, "c": 11.5}, "sites": [["Y", "4e", 0, 0, 0.345], ["Ag", "2a", 0, 0, 0], ["O", "4c", 0, 0.5, 0], ["O", "4d", 0, 0.5, 0.25]], "relaxed_in": "r²SCAN", "starting_structure": "a guess, made by putting other elements into a known structure and scaling its cell"}, "values": {"plasma_frequency_eV": 3.66, "rms_fermi_velocity_1e5_m_per_s": 9.75, "resistivity_times_mean_free_path_1e-16_ohm_m2": 35.6, "lowest_plasma_frequency_eV": 0.01, "highest_plasma_frequency_eV": 4.49, "resistivity_times_mean_free_path_along_best_axis_1e-16_ohm_m2": 23.7, "resistivity_times_mean_free_path_along_worst_axis_1e-16_ohm_m2": null}, "ground_state": {"method": "r²SCAN", "program": "our DFT code", "energy_above_hull_meV_per_atom": 121, "magnetic_order": "none"}, "repeats": [{"of": "a sum over the Fermi surface", "report": ["Where the record gives no value, any figure that this repeat has for it isn't a value either.", "Fermi surface at 300 K, on the structure that our DFT code relaxed, by BoltzTraP2 on VASP's bands in r²SCAN without spin–orbit coupling.", "The plasma frequency is 4.48 eV in the ab plane and 0.01 along c, with a root mean square of 3.66. The root-mean-square velocity is 9.73 × 10⁵ m/s. On its own k-mesh and at 300 K, this sum has 0.072 states per eV and atom at the Fermi level.", "With one mean free path for all electrons, the resistivity times that path is 23.7 × 10⁻¹⁶ Ω m² in the ab plane and over 100000 along c, with a harmonic mean of 35.6. In a table or target, no product counts as more than 999. A larger product is only rough, and the k-mesh's noise can make it far too low.", "Each run chooses its own uniform k-mesh, which here has 6,561 points, so part of any difference from another run may be the mesh's.", "A plasma frequency under 0.2 eV may be mostly the k-mesh's noise."], "run_times": {"this_calculation": ["BoltzTraP2, band interpolation and Boltzmann transport, 3 runs (7 atoms, 1 band): from 4 s (87 irreducible k-points) to 5 s (525 irreducible k-points) on 4 vCPUs (Intel Xeon), summing to 13 s."]}}], "notes_on_the_results": {"notes": ["The plasma frequency is 4.49 eV in the ab plane and 0.01 along c, with a root mean square of 3.66. On their own k-mesh, these sums have 0.072 states per eV and atom at the Fermi level.", "The resistivity times λ is 23.7 × 10⁻¹⁶ Ω m² in the ab plane and over 100000 along c, with a harmonic mean of 35.6. A product of over 999 isn't given as a value, since it is only rough, and the k-mesh's noise can make it far too low.", "A plasma frequency under 0.2 eV may be mostly the k-mesh's noise.", "The remaining notes are on the crystal's structure and ground state.", "By the formula's charges, there are holes on its Ag or its anions, which r²SCAN may spread too far. So the real crystal may have moments or a gap, as most other salts with such holes do in our calculations."]}, "run_times": {"this_property": ["Our DFT code, r²SCAN single point with band energies, 2 runs (7 atoms, 512 k-points): 11 s (bands at 87 k-points) and 13 s (bands at 187 k-points) on 4 vCPUs (AMD EPYC).", "Our DFT code, r²SCAN single point with band energies, 3 runs (7 atoms, 512 k-points): from 8 s (bands at 320 k-points) to 16 s (bands at 525 k-points) on 16 vCPUs (AMD EPYC), summing to 32 s.", "BoltzTraP2, band interpolation and Boltzmann transport, 3 runs (7 atoms, 1 band): from 4 s (87 irreducible k-points) to 5 s (525 irreducible k-points) on 4 vCPUs (Intel Xeon), summing to 13 s.", "Together these used 11 vCPU-minutes."]}}